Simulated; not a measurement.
{"series": "added HCl, on β-Si₃N₄(0001) with 6.0 NH₂ and 6.0 NH per nm²", "what_changes": "the coverage", "about": "These values are gathered from the members' own records, and the series may have further members that aren't given here. A pair of members is compared in the methods that have both. The methods disagree on it if two put it in opposite orders, each by more than any stated margin, and it's otherwise too close to tell if one is within that margin. Signs are counted likewise. A percentage is null where the mean size is within the margin. Agreement between methods doesn't show that they're right.", "quantities": [{"quantity": "the mean energy of HCl(g) → HCl(surface, split or whole), in eV", "methods_and_checks": ["r²SCAN+rVV10, on the lowest structures that a search on learned potentials and DFT's relaxations found. A mean or a change counts from the starting surface. RPBE, rev-vdW-DF2 and HSE06 are single points on the r²SCAN+rVV10 structures and lattice, and of those only rev-vdW-DF2 has dispersion. The cell keeps the untreated lattice, so a modified layer can be strained. Energies have no zero-point, thermal or spin–orbit terms, and none is a barrier. These values haven't been checked against measurements."], "members": [{"member": "0.7 per nm², or 1/3 for each (1×1) cell of the unreconstructed face", "note": "The added atoms lie on the surface, and break none of its back bonds. Still whole: 0 of the 1 HCl. Formed, and still on the surface: 1 NH₃ (1 bonded to an atom of the surface).", "r²SCAN+rVV10": -1.07, "RPBE": -0.48, "rev-vdW-DF2": -0.96, "HSE06": -0.76}, {"member": "1.3 per nm², or 2/3 for each (1×1) cell of the unreconstructed face", "note": "The added atoms lie on the surface, and break none of its back bonds. Still whole: 0 of the 2 HCl. Formed, and still on the surface: 2 NH₃ (2 bonded to an atom of the surface).", "r²SCAN+rVV10": -1.15, "RPBE": -0.59, "rev-vdW-DF2": -1.06, "HSE06": -0.89}, {"member": "2.7 per nm², or 4/3 for each (1×1) cell of the unreconstructed face", "note": "The added atoms lie on the surface, and break none of its back bonds. Still whole: 0 of the 4 HCl. Formed, and still on the surface: 2 NH₃ (2 bonded to an atom of the surface) and 1 NH₄⁺.", "r²SCAN+rVV10": -1.21, "RPBE": -0.78, "rev-vdW-DF2": -1.13, "HSE06": -1.02}, {"member": "4.0 per nm², or 2 for each (1×1) cell of the unreconstructed face", "note": "The added atoms lie on the surface, and break none of its back bonds. Still whole: 0 of the 6 HCl. Formed, and still on the surface: 2 NH₃ (2 bonded to an atom of the surface) and 2 NH₄⁺.", "r²SCAN+rVV10": -1.16, "RPBE": -0.7, "rev-vdW-DF2": -1.09, "HSE06": -0.94}, {"member": "5.3 per nm², or 8/3 for each (1×1) cell of the unreconstructed face", "note": "The added atoms lie on the surface, and break none of its back bonds. Still whole: 0 of the 8 HCl. Formed, and still on the surface: 2 NH₃ (2 bonded to an atom of the surface) and 3 NH₄⁺.", "r²SCAN+rVV10": -1.14, "RPBE": -0.73, "rev-vdW-DF2": -1.07, "HSE06": -0.94}], "agreement": {"margin": 0.03, "all methods": {"on_each_member's_sign": {"agree": 5, "disagree": 0}, "on_each_pair's_order": {"agree": 7, "disagree": 0, "too_close_to_tell": 3}}, "RPBE against r²SCAN+rVV10": {"on_each_member's_sign": {"agree": 5, "disagree": 0}, "on_each_pair's_order": {"agree": 7, "disagree": 0, "too_close_to_tell": 3}, "mean_difference": 0.49, "mean_absolute_difference_as_percent_of_the_mean_size": 42.8, "mean_absolute_difference_in_changes_between_members_as_percent_of_their_mean_size": 163.3}, "rev-vdW-DF2 against r²SCAN+rVV10": {"on_each_member's_sign": {"agree": 5, "disagree": 0}, "on_each_pair's_order": {"agree": 7, "disagree": 0, "too_close_to_tell": 3}, "mean_difference": 0.084, "mean_absolute_difference_as_percent_of_the_mean_size": 7.3, "mean_absolute_difference_in_changes_between_members_as_percent_of_their_mean_size": 33.3}, "HSE06 against r²SCAN+rVV10": {"on_each_member's_sign": {"agree": 5, "disagree": 0}, "on_each_pair's_order": {"agree": 7, "disagree": 0, "too_close_to_tell": 3}, "mean_difference": 0.236, "mean_absolute_difference_as_percent_of_the_mean_size": 20.6, "mean_absolute_difference_in_changes_between_members_as_percent_of_their_mean_size": 100.0}}}, {"quantity": "the rise of the vacuum level over the slab's inside, in eV", "methods_and_checks": ["r²SCAN+rVV10, on the lowest structures that a search on learned potentials and DFT's relaxations found. A mean or a change counts from the starting surface. RPBE, rev-vdW-DF2 and HSE06 are single points on the r²SCAN+rVV10 structures and lattice, and of those only rev-vdW-DF2 has dispersion. The cell keeps the untreated lattice, so a modified layer can be strained. Energies have no zero-point, thermal or spin–orbit terms, and none is a barrier. These values haven't been checked against measurements."], "members": [{"member": "0.7 per nm², or 1/3 for each (1×1) cell of the unreconstructed face", "r²SCAN+rVV10": 0.84, "RPBE": 0.82, "rev-vdW-DF2": 0.82, "HSE06": 0.85}, {"member": "1.3 per nm², or 2/3 for each (1×1) cell of the unreconstructed face", "r²SCAN+rVV10": 1.72, "RPBE": 1.69, "rev-vdW-DF2": 1.67, "HSE06": 1.75}, {"member": "2.7 per nm², or 4/3 for each (1×1) cell of the unreconstructed face", "r²SCAN+rVV10": 1.3, "RPBE": 1.29, "rev-vdW-DF2": 1.25, "HSE06": 1.33}, {"member": "4.0 per nm², or 2 for each (1×1) cell of the unreconstructed face", "r²SCAN+rVV10": 1.43, "RPBE": 1.42, "rev-vdW-DF2": 1.38, "HSE06": 1.47}, {"member": "5.3 per nm², or 8/3 for each (1×1) cell of the unreconstructed face", "r²SCAN+rVV10": 1.31, "RPBE": 1.3, "rev-vdW-DF2": 1.25, "HSE06": 1.35}], "agreement": {"margin": 0.03, "all methods": {"on_each_member's_sign": {"agree": 5, "disagree": 0}, "on_each_pair's_order": {"agree": 9, "disagree": 0, "too_close_to_tell": 1}}, "RPBE against r²SCAN+rVV10": {"on_each_member's_sign": {"agree": 5, "disagree": 0}, "on_each_pair's_order": {"agree": 9, "disagree": 0, "too_close_to_tell": 1}, "mean_difference": -0.016, "mean_absolute_difference_as_percent_of_the_mean_size": 1.2, "mean_absolute_difference_in_changes_between_members_as_percent_of_their_mean_size": 2.6}, "rev-vdW-DF2 against r²SCAN+rVV10": {"on_each_member's_sign": {"agree": 5, "disagree": 0}, "on_each_pair's_order": {"agree": 9, "disagree": 0, "too_close_to_tell": 1}, "mean_difference": -0.046, "mean_absolute_difference_as_percent_of_the_mean_size": 3.5, "mean_absolute_difference_in_changes_between_members_as_percent_of_their_mean_size": 4.2}, "HSE06 against r²SCAN+rVV10": {"on_each_member's_sign": {"agree": 5, "disagree": 0}, "on_each_pair's_order": {"agree": 9, "disagree": 0, "too_close_to_tell": 1}, "mean_difference": 0.03, "mean_absolute_difference_as_percent_of_the_mean_size": 2.3, "mean_absolute_difference_in_changes_between_members_as_percent_of_their_mean_size": 3.7}}}, {"quantity": "the energy to take off NH₃(g), in eV", "methods_and_checks": ["r²SCAN+rVV10. Each value is one local removal from the lowest structure that a search found, with ligands from within 5 Å. What stays behind was only relaxed, so a value is an upper bound, and can jump by several eV between members with the atom that was within reach and how well its hole heals. All the methods share those structures, so their agreement doesn't make such a jump a trend in etching. None has been checked against a measurement. RPBE, rev-vdW-DF2 and HSE06 are single points on the r²SCAN+rVV10 structures and lattice, and of those only rev-vdW-DF2 has dispersion. The cell keeps the untreated lattice, so a modified layer can be strained. Energies have no zero-point, thermal or spin–orbit terms, and none is a barrier."], "members": [{"member": "0.7 per nm², or 1/3 for each (1×1) cell of the unreconstructed face", "note": "Bonds cut: 1 Si–N. It had 3 of its 3 ligands already.", "r²SCAN+rVV10": 0.65, "RPBE": 0.02, "rev-vdW-DF2": 0.57, "HSE06": 0.37}, {"member": "1.3 per nm², or 2/3 for each (1×1) cell of the unreconstructed face", "note": "Bonds cut: 1 Si–N. It had 3 of its 3 ligands already.", "r²SCAN+rVV10": 0.87, "RPBE": 0.33, "rev-vdW-DF2": 0.82, "HSE06": 0.67}, {"member": "2.7 per nm², or 4/3 for each (1×1) cell of the unreconstructed face", "note": "Bonds cut: 1 Si–N. It had 3 of its 3 ligands already.", "r²SCAN+rVV10": 1.13, "RPBE": 0.65, "rev-vdW-DF2": 1.08, "HSE06": 1.0}, {"member": "4.0 per nm², or 2 for each (1×1) cell of the unreconstructed face", "note": "Bonds cut: 1 N–H. It had 3 of its 3 ligands already. With the rest in its lowest known form it would be 0.94 eV in r²SCAN+rVV10.", "r²SCAN+rVV10": 1.59, "RPBE": 1.17, "rev-vdW-DF2": 1.52, "HSE06": 1.49}, {"member": "5.3 per nm², or 8/3 for each (1×1) cell of the unreconstructed face", "note": "Bonds cut: 1 N–H. It had 3 of its 3 ligands already.", "r²SCAN+rVV10": 1.09, "RPBE": 0.79, "rev-vdW-DF2": 1.03, "HSE06": 0.93}], "agreement": {"margin": 0.03, "all methods": {"on_each_member's_sign": {"agree": 4, "disagree": 0, "too_close_to_tell": 1}, "on_each_pair's_order": {"agree": 9, "disagree": 1}}, "RPBE against r²SCAN+rVV10": {"on_each_member's_sign": {"agree": 4, "disagree": 0, "too_close_to_tell": 1}, "on_each_pair's_order": {"agree": 9, "disagree": 1}, "mean_difference": -0.474, "mean_absolute_difference_as_percent_of_the_mean_size": 44.5, "mean_absolute_difference_in_changes_between_members_as_percent_of_their_mean_size": 36.4}, "rev-vdW-DF2 against r²SCAN+rVV10": {"on_each_member's_sign": {"agree": 5, "disagree": 0}, "on_each_pair's_order": {"agree": 10, "disagree": 0}, "mean_difference": -0.062, "mean_absolute_difference_as_percent_of_the_mean_size": 5.8, "mean_absolute_difference_in_changes_between_members_as_percent_of_their_mean_size": 3.7}, "HSE06 against r²SCAN+rVV10": {"on_each_member's_sign": {"agree": 5, "disagree": 0}, "on_each_pair's_order": {"agree": 10, "disagree": 0}, "mean_difference": -0.174, "mean_absolute_difference_as_percent_of_the_mean_size": 16.3, "mean_absolute_difference_in_changes_between_members_as_percent_of_their_mean_size": 20.1}}}]}